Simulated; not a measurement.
{"subject": "Diffusion of Ti along the Σ13 (31-40)[0001] symmetric tilt boundary of Ru (hcp)", "series": ["Solutes and the host's own atoms diffusing along the Σ13 (31-40)[0001] symmetric tilt boundary of Ru (hcp), in which the moving element changes", "Diffusion of Ti along grain boundaries of Ru (hcp), in which the boundary changes", "Diffusion of Ti along the Σ13 (31-40)[0001] symmetric tilt boundary of metals, in which the host changes"], "method": "Plane-wave PAW r²SCAN, at a cutoff of 450 eV, with no spin–orbit coupling, zero-point energy, tunnelling or entropy. The periodic cell has 144 sites and one defect, 8.5 Å from its images. Its size is fixed, as are the atoms at its second boundary, 12.0 Å away. The perfect crystal's cell has 96 sites, and meshes that are about as dense. A learned potential proposed the defect's forms and the hops between them, some of several atoms at once, within about 4.5 Å of the boundary. An optimiser of ours then relaxed on r²SCAN's forces the forms that might be lowest, and the forms and saddles of the lowest routes, aiming at 0.03 eV/Å, on 5 k-points and with a Gaussian smearing of 0.25 eV. Those runs had no spin. It passed by those of the host's hops that the potential, corrected by the case's DFT results, put about 0.3 eV or more under their route's top. Hops in which atoms pass from site to site in a ring round the cell were left out. Each relaxed hop was traced from end to end, in steps that move no atom by more than about 1 Å, so a short one may have no points but its ends and its top. No frequencies were calculated. Each energy is a single point on 30 k-points, with a search for lower electronic states, extrapolated from a smearing of 0.15 eV. There the program solves a few k-points and interpolates to the rest, and the search's trials take a coarser mesh. The other methods are such single points on r²SCAN's deciding structures, on 30 k-points, scaled to their own volume of Ru: PBEsol (360 eV, lengths × 0.9954) and RPBE (360 eV, lengths × 1.0116). Lengths, charges and moments are r²SCAN's. A route is a chain of hops that carries Ti on without end, at least partly along the named direction, and its migration barrier is its highest point over that defect's lowest form. A guest and its vacancy or extra atom travel together, within about half the cell's width, so routes on which they part are left out. Each activation energy counts from the lowest state in its own cell, so where the boundary binds the mover it can have a higher one than the crystal and still carry more. An activation energy adds the cost of forming that defect from the lowest state of Ti in the same cell, with the host's atoms taken from or given to the perfect crystal.", "known_errors": "In random cases without a gap, a second search, twice as hard and on another potential, changed the easiest direction's value by 0.03 eV on average (2% of the mean value), and by over 0.1 eV in 4 of 32, and the other direction's by 0.02 eV on average (1% of the mean value), and by over 0.1 eV in 3 of 32. In tests, mostly of metals' grain boundaries, a new search in a cell of about twice the area changed the easiest direction's value by 0.15 eV on average (8% of the mean value), and by over 0.1 eV in 7 of 12, and the other direction's by 0.13 eV on average (6% of the mean value), and by over 0.1 eV in 3 of 11. One ordered boundary or interface at 0 K isn't a real one, which is more disordered and has many routes.", "lab_check": "This sort missed its lab check, of activation energies in metals. Differences between guests in one metal were off by 0.41 eV, or 148% of their measured size. Differences between metals' self-diffusion were off by 0.50 eV, or 54% of their measured size. Most guests' measurements are of the triple product, which includes segregation, and were compared with the route's top over the guest in the perfect crystal. The median of three of our higher-energy boundaries stood for a polycrystal. Each was taken in its easiest direction, though a real polycrystal needs the harder ones too.", "clean_boundary": {"method": "r²SCAN", "crystal": "hcp", "sigma": 13, "disorientation_deg": 27.8, "work_of_separation_J_m2": 5.06, "roomiest_hole_radius_A": 1.99, "roomiest_hole_radius_in_the_bulk_A": 1.89, "repeat_in_coincidence_cells": 1, "found_by": "A search of 13,219 trials on interatomic potentials, ranked by the learned PET-MAD, varied the grains' slide, the boundary's number of atoms and its repeat, at the crystal's composition. r²SCAN relaxed the lowest candidates, and this is the lowest of those that ended soundly, or the simplest that ties with it."}, "doubts": ["Some of these results are doubtful; see the notes after them."], "in_the_perfect_crystal": [{"defect": "Ti on a site", "searched": {"PET-MAD": {"starts": 5, "forms": 1}, "r²SCAN": {"forms": 1}}, "forms": [{"form": "A", "Ti": {"neighbours_A": {"Ru": [2.66, 2.66, 2.66, 2.66, 2.66, 2.66, 2.72, 2.73, 2.73, 2.73, 2.73, 2.73]}, "next_atom_beyond_those_A": 3.77, "Voronoi_volume_A3": 13.8, "from_the_nearest_Ru_site_A": 0.0, "Bader_charge_e": 1.45}, "over_the_lowest_form_eV": {"r²SCAN": 0.0}}], "lowest_form_over_the_lowest_state_of_Ti_here_eV": {"r²SCAN": 0.0, "PBEsol": 0.0, "RPBE": 0.0}}, {"defect": "Ti in place of Ru, with one Ru vacancy", "searched": {"PET-MAD": {"starts": 40, "forms": 15, "paths": 51}, "r²SCAN": {"forms": 9, "paths": 2, "further_tops_looked_at": 6}}, "forms": [{"form": "A", "Ti": {"neighbours_A": {"Ru": [2.61, 2.61, 2.65, 2.65, 2.72, 2.72, 2.72, 2.75, 2.75, 2.78, 2.78]}, "next_atom_beyond_those_A": 3.67, "Voronoi_volume_A3": 15.2, "from_the_nearest_Ru_site_A": 0.13, "Bader_charge_e": 1.45}, "emptiest_Ru_site_before_it_was_emptied": {"neighbours_A": {"Ru": [2.64, 2.64, 2.64, 2.64, 2.64, 2.64, 2.7, 2.7, 2.7, 2.7, 2.7, 2.7]}, "next_atom_beyond_those_A": 3.78, "Voronoi_volume_A3": 13.5}, "nearest_atom_to_that_site_now_A": 2.51, "Ti_to_that_A": 2.51, "over_the_lowest_form_eV": {"r²SCAN": 0.0}}, {"form": "B", "Ti": {"neighbours_A": {"Ru": [2.62, 2.62, 2.65, 2.67, 2.67, 2.7, 2.71, 2.71, 2.76, 2.8, 2.87]}, "next_atom_beyond_those_A": 3.66, "Voronoi_volume_A3": 15.2, "from_the_nearest_Ru_site_A": 0.13, "Bader_charge_e": 1.44}, "emptiest_Ru_site_before_it_was_emptied": {"neighbours_A": {"Ru": [2.64, 2.64, 2.64, 2.64, 2.64, 2.64, 2.7, 2.7, 2.7, 2.7, 2.7, 2.7]}, "next_atom_beyond_those_A": 3.78, "Voronoi_volume_A3": 13.5}, "nearest_atom_to_that_site_now_A": 2.58, "Ti_to_that_A": 2.58, "over_the_lowest_form_eV": {"r²SCAN": 0.07}}, {"form": "C", "Ti": {"neighbours_A": {"Ru": [2.66, 2.66, 2.66, 2.66, 2.67, 2.67, 2.72, 2.72, 2.72, 2.72, 2.72, 2.73]}, "next_atom_beyond_those_A": 3.77, "Voronoi_volume_A3": 13.8, "from_the_nearest_Ru_site_A": 0.0, "Bader_charge_e": 1.46}, "emptiest_Ru_site_before_it_was_emptied": {"neighbours_A": {"Ru": [2.64, 2.64, 2.64, 2.64, 2.64, 2.64, 2.7, 2.7, 2.7, 2.7, 2.7, 2.7]}, "next_atom_beyond_those_A": 3.78, "Voronoi_volume_A3": 13.5}, "nearest_atom_to_that_site_now_A": 2.6, "Ti_to_that_A": 6.58, "over_the_lowest_form_eV": {"r²SCAN": 0.07}}, {"form": "D", "Ti": {"neighbours_A": {"Ru": [2.66, 2.66, 2.66, 2.66, 2.66, 2.66, 2.71, 2.71, 2.72, 2.72, 2.74, 2.74]}, "next_atom_beyond_those_A": 3.77, "Voronoi_volume_A3": 13.8, "from_the_nearest_Ru_site_A": 0.01, "Bader_charge_e": 1.45}, "emptiest_Ru_site_before_it_was_emptied": {"neighbours_A": {"Ru": [2.64, 2.64, 2.64, 2.64, 2.64, 2.64, 2.7, 2.7, 2.7, 2.7, 2.7, 2.7]}, "next_atom_beyond_those_A": 3.78, "Voronoi_volume_A3": 13.5}, "nearest_atom_to_that_site_now_A": 2.61, "Ti_to_that_A": 4.69, "over_the_lowest_form_eV": {"r²SCAN": 0.08}}], "lowest_form_over_the_lowest_state_of_Ti_here_eV": {"r²SCAN": 2.77, "PBEsol": 2.97, "RPBE": 2.6}, "main_hops": [{"hop": 1, "between_forms": ["A", "A"], "atoms_that_move_A": [["Ti", 2.38]], "Ti_at_the_top": {"neighbours_A": {"Ru": [2.43, 2.44, 2.44, 2.44]}, "next_atom_beyond_those_A": 2.99, "Voronoi_volume_A3": 17.2, "Bader_charge_e": 1.43}, "top_over_its_two_ends_eV": {"r²SCAN": [0.69, 0.69]}, "top_over_the_lowest_form_eV": {"r²SCAN": 0.69}}, {"hop": 2, "between_forms": ["A", "B"], "atoms_that_move_A": [["Ru", 2.65]], "Ru_at_the_top": {"neighbours_A": {"Ti": [2.38], "Ru": [2.44, 2.48, 2.5]}, "next_atom_beyond_those_A": 2.92, "Voronoi_volume_A3": 17.2, "Bader_charge_e": -0.14}, "top_over_its_two_ends_eV": {"r²SCAN": [2.29, 2.22]}, "top_over_the_lowest_form_eV": {"r²SCAN": 2.29}}], "lowest_route_in_any_direction": {"hops_in_a_repeat": 6, "repeat_A": 4.26, "highest_hop": 2, "migration_barrier_eV": {"r²SCAN": 2.29, "PBEsol": 2.35, "RPBE": 2.13}}}, {"defect": "Ti as an interstitial, or on a site beside an interstitial Ru atom", "not_calculated": "The learned potential put this defect's forms, and any routes that it found, over 1 eV above another's."}], "at_the_boundary": [{"defect": "Ti on a site", "searched": {"PET-MAD": {"starts": 29, "forms": 13}, "r²SCAN": {"forms": 1}}, "forms": [{"form": "A", "Ti": {"height_A": 0.75, "neighbours_A": {"Ru": [2.65, 2.7, 2.81, 2.81, 2.82, 2.82, 2.83, 2.83, 2.88, 3.01, 3.01, 3.1, 3.13, 3.25, 3.47]}, "next_atom_beyond_those_A": 3.83, "Voronoi_volume_A3": 16.2, "from_the_nearest_Ru_site_A": 0.24, "Bader_charge_e": 1.48}, "over_the_lowest_form_eV": {"r²SCAN": 0.0}}], "lowest_form_over_the_lowest_state_of_Ti_here_eV": {"r²SCAN": 0.0, "PBEsol": 0.0, "RPBE": 0.0}}, {"defect": "Ti in place of Ru, with one Ru vacancy", "searched": {"PET-MAD": {"starts": 292, "forms": 264, "paths": 584}, "r²SCAN": {"forms": 24, "paths": 17, "further_tops_looked_at": 23}}, "forms": [{"form": "A", "Ti": {"height_A": 0.74, "neighbours_A": {"Ru": [2.65, 2.7, 2.78, 2.79, 2.82, 2.83, 2.83, 2.84, 2.86, 2.98, 2.98, 3.09, 3.11, 3.24, 3.42]}, "next_atom_beyond_those_A": 3.86, "Voronoi_volume_A3": 16.1, "from_the_nearest_Ru_site_A": 0.25, "Bader_charge_e": 1.47}, "emptiest_Ru_site_before_it_was_emptied": {"height_A": 0.56, "neighbours_A": {"Ru": [2.4, 2.46, 2.55, 2.61, 2.61, 2.64, 2.64, 2.64, 2.83, 3.13, 3.13]}, "next_atom_beyond_those_A": 3.53, "Voronoi_volume_A3": 13.9}, "nearest_atom_to_that_site_now_A": 2.18, "Ti_to_that_A": 3.87, "over_the_lowest_form_eV": {"r²SCAN": 0.0}}, {"form": "B", "Ti": {"height_A": 0.65, "neighbours_A": {"Ru": [2.71, 2.71, 2.76, 2.77, 2.78, 2.83, 2.83, 2.92, 2.96, 3.09, 3.13, 3.25]}, "next_atom_beyond_those_A": 3.56, "Voronoi_volume_A3": 17.6, "from_the_nearest_Ru_site_A": 0.46, "Bader_charge_e": 1.47}, "emptiest_Ru_site_before_it_was_emptied": {"height_A": 0.56, "neighbours_A": {"Ru": [2.4, 2.46, 2.55, 2.61, 2.61, 2.64, 2.64, 2.64, 2.83, 3.13, 3.13]}, "next_atom_beyond_those_A": 3.53, "Voronoi_volume_A3": 13.9}, "nearest_atom_to_that_site_now_A": 2.04, "Ti_to_that_A": 2.04, "over_the_lowest_form_eV": {"r²SCAN": 0.04}}, {"form": "C", "Ti": {"height_A": 0.78, "neighbours_A": {"Ru": [2.47, 2.63, 2.63, 2.73, 2.73, 2.78, 2.82, 2.87, 2.87, 2.87, 2.94, 3.0]}, "next_atom_beyond_those_A": 3.43, "Voronoi_volume_A3": 15.0, "from_the_nearest_Ru_site_A": 0.11, "Bader_charge_e": 1.43}, "emptiest_Ru_site_before_it_was_emptied": {"height_A": 0.56, "neighbours_A": {"Ru": [2.4, 2.46, 2.55, 2.61, 2.61, 2.64, 2.64, 2.64, 2.83, 3.13, 3.13]}, "next_atom_beyond_those_A": 3.53, "Voronoi_volume_A3": 13.9}, "nearest_atom_to_that_site_now_A": 2.17, "Ti_to_that_A": 5.06, "over_the_lowest_form_eV": {"r²SCAN": 0.22}}, {"form": "D", "Ti": {"height_A": 0.59, "neighbours_A": {"Ru": [2.35, 2.48, 2.5, 2.64, 2.64, 2.7, 2.76, 2.76, 2.86, 3.08, 3.08]}, "next_atom_beyond_those_A": 3.41, "Voronoi_volume_A3": 14.2, "from_the_nearest_Ru_site_A": 0.09, "Bader_charge_e": 1.4}, "emptiest_Ru_site_before_it_was_emptied": {"height_A": 0.56, "neighbours_A": {"Ru": [2.4, 2.46, 2.55, 2.61, 2.61, 2.64, 2.64, 2.64, 2.83, 3.13, 3.13]}, "next_atom_beyond_those_A": 3.53, "Voronoi_volume_A3": 13.9}, "nearest_atom_to_that_site_now_A": 2.16, "Ti_to_that_A": 4.92, "over_the_lowest_form_eV": {"r²SCAN": 0.31}}, {"form": "E", "Ti": {"height_A": 0.61, "neighbours_A": {"Ru": [2.39, 2.48, 2.52, 2.61, 2.61, 2.67, 2.67, 2.68, 2.77]}, "next_atom_beyond_those_A": 3.19, "Voronoi_volume_A3": 14.0, "from_the_nearest_Ru_site_A": 0.06, "Bader_charge_e": 1.4}, "emptiest_Ru_site_before_it_was_emptied": {"height_A": 1.82, "neighbours_A": {"Ru": [2.4, 2.58, 2.59, 2.59, 2.61, 2.62, 2.69, 2.69, 2.72, 2.72, 2.82]}, "next_atom_beyond_those_A": 3.49, "Voronoi_volume_A3": 13.3}, "nearest_atom_to_that_site_now_A": 2.14, "Ti_to_that_A": 4.77, "over_the_lowest_form_eV": {"r²SCAN": 0.62}}, {"form": "F", "Ti": {"height_A": 0.65, "neighbours_A": {"Ru": [2.52, 2.58, 2.65, 2.65, 2.66, 2.72, 2.73, 2.79, 2.85, 2.86]}, "next_atom_beyond_those_A": 3.62, "Voronoi_volume_A3": 16.0, "from_the_nearest_Ru_site_A": 0.18, "Bader_charge_e": 1.42}, "emptiest_Ru_site_before_it_was_emptied": {"height_A": 0.87, "neighbours_A": {"Ru": [2.46, 2.61, 2.61, 2.7, 2.7, 2.81, 2.82, 2.83, 2.84, 2.92, 2.92, 3.11]}, "next_atom_beyond_those_A": 3.49, "Voronoi_volume_A3": 14.9}, "nearest_atom_to_that_site_now_A": 2.29, "Ti_to_that_A": 2.45, "over_the_lowest_form_eV": {"r²SCAN": 0.65}}, {"form": "G", "Ti": {"height_A": 0.59, "neighbours_A": {"Ru": [2.37, 2.47, 2.48, 2.67, 2.67, 2.71, 2.71, 2.77, 2.85, 3.05, 3.05]}, "next_atom_beyond_those_A": 3.37, "Voronoi_volume_A3": 14.2, "from_the_nearest_Ru_site_A": 0.16, "Bader_charge_e": 1.41}, "emptiest_Ru_site_before_it_was_emptied": {"height_A": 1.82, "neighbours_A": {"Ru": [2.4, 2.58, 2.59, 2.59, 2.61, 2.62, 2.69, 2.69, 2.72, 2.72, 2.82]}, "next_atom_beyond_those_A": 3.49, "Voronoi_volume_A3": 13.3}, "nearest_atom_to_that_site_now_A": 2.16, "Ti_to_that_A": 5.1, "over_the_lowest_form_eV": {"r²SCAN": 0.7}}, {"form": "H", "Ti": {"height_A": 0.7, "neighbours_A": {"Ru": [2.53, 2.59, 2.65, 2.67, 2.82, 2.86, 2.94, 2.95, 3.03, 3.05, 3.06]}, "next_atom_beyond_those_A": 3.44, "Voronoi_volume_A3": 17.0, "from_the_nearest_Ru_site_A": 0.39, "Bader_charge_e": 1.43}, "emptiest_Ru_site_before_it_was_emptied": {"height_A": 0.67, "neighbours_A": {"Ru": [2.6, 2.61, 2.61, 2.64, 2.64, 2.66, 2.66, 2.68, 2.69, 2.69, 2.78]}, "next_atom_beyond_those_A": 3.67, "Voronoi_volume_A3": 13.8}, "nearest_atom_to_that_site_now_A": 2.26, "Ti_to_that_A": 2.26, "over_the_lowest_form_eV": {"r²SCAN": 0.98}}], "lowest_form_over_the_lowest_state_of_Ti_here_eV": {"r²SCAN": 1.51, "PBEsol": 1.6, "RPBE": 1.42}, "main_hops": [{"hop": 1, "between_forms": ["F", "H"], "atoms_that_move_A": [["Ti", 2.1]], "Ti_at_the_top": {"height_A": 0.65, "neighbours_A": {"Ru": [2.45, 2.51, 2.51, 2.57]}, "next_atom_beyond_those_A": 2.95, "Voronoi_volume_A3": 17.9, "Bader_charge_e": 1.43}, "top_over_its_two_ends_eV": {"r²SCAN": [0.45, 0.12]}, "top_over_the_lowest_form_eV": {"r²SCAN": 1.1}}, {"hop": 2, "between_forms": ["B", "D"], "atoms_that_move_A": [["Ru", 2.62], ["Ti", 1.95]], "Ti_at_the_top": {"height_A": 0.63, "neighbours_A": {"Ru": [2.53, 2.62, 2.66, 2.69, 2.7, 2.89, 2.89, 3.13, 3.13]}, "next_atom_beyond_those_A": 3.31, "Voronoi_volume_A3": 17.3, "Bader_charge_e": 1.46}, "top_over_its_two_ends_eV": {"r²SCAN": [1.29, 1.01]}, "top_over_the_lowest_form_eV": {"r²SCAN": 1.33}}, {"hop": 3, "between_forms": ["C", "H"], "atoms_that_move_A": [["Ru", 2.5]], "Ru_at_the_top": {"height_A": 0.2, "neighbours_A": {"Ru": [2.36, 2.41, 2.45]}, "next_atom_beyond_those_A": 2.69, "Voronoi_volume_A3": 16.1, "Bader_charge_e": 0.02}, "top_over_its_two_ends_eV": {"r²SCAN": [1.4, 0.64]}, "top_over_the_lowest_form_eV": {"r²SCAN": 1.62}}, {"hop": 4, "between_forms": ["one that isn't listed", "one that isn't listed"], "atoms_that_move_A": [["Ru", 2.74]], "Ru_at_the_top": {"height_A": 0.46, "neighbours_A": {"Ru": [2.39, 2.46, 2.47, 2.47, 2.66, 2.66, 2.81, 2.95, 2.95]}, "next_atom_beyond_those_A": 3.22, "Voronoi_volume_A3": 15.9, "Bader_charge_e": 0.0}, "top_over_the_lowest_form_eV": {"r²SCAN": 1.67}}, {"hop": 5, "between_forms": ["G", "E"], "atoms_that_move_A": [["Ru", 2.53], ["Ru", 2.52]], "Ru_at_the_top": {"height_A": 2.0, "neighbours_A": {"Ru": [2.45, 2.49, 2.51, 2.51, 2.57, 2.63, 2.77, 2.83, 2.88, 3.07]}, "next_atom_beyond_those_A": 3.26, "Voronoi_volume_A3": 14.4, "Bader_charge_e": 0.02}, "top_over_its_two_ends_eV": {"r²SCAN": [1.06, 1.14]}, "top_over_the_lowest_form_eV": {"r²SCAN": 1.77}}], "lowest_route_along_[0001]": {"hops_in_a_repeat": 10, "repeat_A": {"[0001]": 4.26, "[5-720]": 0.0}, "highest_hop": 3, "migration_barrier_eV": {"r²SCAN": 1.62, "PBEsol": 1.8, "RPBE": 1.57}}, "lowest_route_along_[5-720]": {"hops_in_a_repeat": 26, "repeat_A": {"[0001]": 0.0, "[5-720]": 9.75}, "highest_hop": 5, "migration_barrier_eV": {"r²SCAN": 1.77, "PBEsol": 1.88, "RPBE": 1.7}}}, {"defect": "Ti as an interstitial, or on a site beside an interstitial Ru atom", "searched": {"PET-MAD": {"starts": 172, "forms": 44, "paths": 326}, "r²SCAN": {"forms": 15, "paths": 18, "further_tops_looked_at": 3}}, "forms": [{"form": "A", "Ti": {"height_A": 2.05, "neighbours_A": {"Ru": [2.51, 2.71, 2.71, 2.72, 2.73, 2.73, 2.8, 3.08, 3.1, 3.1, 3.15, 3.18, 3.26, 3.26]}, "next_atom_beyond_those_A": 3.63, "Voronoi_volume_A3": 16.5, "from_the_nearest_Ru_site_A": 0.25, "Bader_charge_e": 1.48}, "Ru_atom_farthest_off_a_site": {"height_A": 1.67, "neighbours_A": {"Ru": [2.34, 2.42, 2.44, 2.46, 2.56, 2.61]}, "next_atom_beyond_those_A": 2.94, "Voronoi_volume_A3": 14.3, "from_the_nearest_Ru_site_A": 1.29}, "Ti_to_that_A": 3.1, "host_atoms_well_off_their_sites": 4, "over_the_lowest_form_eV": {"r²SCAN": 0.0}}, {"form": "B", "Ti": {"height_A": 1.92, "neighbours_A": {"Ru": [2.5, 2.52, 2.53, 2.55, 2.55, 2.7, 2.72, 2.72, 2.75, 2.89]}, "next_atom_beyond_those_A": 3.44, "Voronoi_volume_A3": 14.3, "from_the_nearest_Ru_site_A": 0.29, "Bader_charge_e": 1.41}, "Ru_atom_farthest_off_a_site": {"height_A": 1.73, "neighbours_A": {"Ru": [2.35, 2.41, 2.44, 2.57, 2.63], "Ti": [2.52]}, "next_atom_beyond_those_A": 2.99, "Voronoi_volume_A3": 14.5, "from_the_nearest_Ru_site_A": 1.3}, "Ti_to_that_A": 2.52, "host_atoms_well_off_their_sites": 4, "over_the_lowest_form_eV": {"r²SCAN": 0.35}}, {"form": "C", "Ti": {"height_A": 1.77, "neighbours_A": {"Ru": [2.4, 2.41, 2.42, 2.43, 2.52, 2.76]}, "next_atom_beyond_those_A": 3.03, "Voronoi_volume_A3": 14.6, "from_the_nearest_Ru_site_A": 1.35, "Bader_charge_e": 1.37}, "host_atoms_well_off_their_sites": 3, "over_the_lowest_form_eV": {"r²SCAN": 0.36}}, {"form": "D", "Ti": {"height_A": 1.66, "neighbours_A": {"Ru": [2.15, 2.37, 2.49, 2.5, 2.51, 2.65, 2.72, 2.73]}, "next_atom_beyond_those_A": 3.01, "Voronoi_volume_A3": 13.3, "from_the_nearest_Ru_site_A": 0.73, "Bader_charge_e": 1.3}, "Ru_atom_farthest_off_a_site": {"height_A": 0.32, "neighbours_A": {"Ti": [2.15], "Ru": [2.47, 2.48, 2.53, 2.57, 2.58, 2.6, 2.61, 2.73]}, "next_atom_beyond_those_A": 3.09, "Voronoi_volume_A3": 12.5, "from_the_nearest_Ru_site_A": 1.41}, "Ti_to_that_A": 2.15, "host_atoms_well_off_their_sites": 1, "over_the_lowest_form_eV": {"r²SCAN": 0.4}}, {"form": "E", "Ti": {"height_A": 0.58, "neighbours_A": {"Ru": [2.19, 2.34, 2.39, 2.5, 2.56, 2.56, 2.57, 2.57, 2.81]}, "next_atom_beyond_those_A": 3.27, "Voronoi_volume_A3": 12.1, "from_the_nearest_Ru_site_A": 1.68, "Bader_charge_e": 1.26}, "over_the_lowest_form_eV": {"r²SCAN": 0.66}}, {"form": "F", "Ti": {"height_A": 2.18, "neighbours_A": {"Ru": [2.59, 2.62, 2.62, 2.63, 2.65, 2.67, 2.71, 2.83, 2.87, 2.87, 2.88]}, "next_atom_beyond_those_A": 3.27, "Voronoi_volume_A3": 14.9, "from_the_nearest_Ru_site_A": 0.09, "Bader_charge_e": 1.45}, "Ru_atom_farthest_off_a_site": {"height_A": 0.41, "neighbours_A": {"Ru": [2.14, 2.43, 2.51, 2.53, 2.54, 2.58, 2.62, 2.64, 2.65]}, "next_atom_beyond_those_A": 3.22, "Voronoi_volume_A3": 12.6, "from_the_nearest_Ru_site_A": 1.45}, "Ti_to_that_A": 3.64, "host_atoms_well_off_their_sites": 1, "over_the_lowest_form_eV": {"r²SCAN": 0.78}}, {"form": "G", "Ti": {"height_A": 2.22, "neighbours_A": {"Ru": [2.56, 2.67, 2.67, 2.7, 2.7, 2.71, 2.71, 2.72, 2.78, 2.85, 2.89]}, "next_atom_beyond_those_A": 3.39, "Voronoi_volume_A3": 15.1, "from_the_nearest_Ru_site_A": 0.05, "Bader_charge_e": 1.47}, "Ru_atom_farthest_off_a_site": {"height_A": 0.6, "neighbours_A": {"Ru": [2.31, 2.38, 2.45, 2.45, 2.62, 2.71, 2.8, 2.86, 2.9]}, "next_atom_beyond_those_A": 3.21, "Voronoi_volume_A3": 14.6, "from_the_nearest_Ru_site_A": 1.66}, "Ti_to_that_A": 3.39, "host_atoms_well_off_their_sites": 2, "over_the_lowest_form_eV": {"r²SCAN": 1.0}}, {"form": "H", "Ti": {"height_A": 1.95, "neighbours_A": {"Ru": [2.57, 2.57, 2.65, 2.66, 2.66, 2.67, 2.7, 2.71, 2.73, 2.76, 2.8]}, "next_atom_beyond_those_A": 3.71, "Voronoi_volume_A3": 14.4, "from_the_nearest_Ru_site_A": 0.06, "Bader_charge_e": 1.44}, "Ru_atom_farthest_off_a_site": {"height_A": 0.42, "neighbours_A": {"Ru": [2.13, 2.43, 2.51, 2.56, 2.56, 2.56, 2.57, 2.58, 2.67]}, "next_atom_beyond_those_A": 3.28, "Voronoi_volume_A3": 12.4, "from_the_nearest_Ru_site_A": 1.48}, "Ti_to_that_A": 4.88, "host_atoms_well_off_their_sites": 1, "over_the_lowest_form_eV": {"r²SCAN": 1.0}}], "lowest_form_over_the_lowest_state_of_Ti_here_eV": {"r²SCAN": 2.05, "PBEsol": 2.33, "RPBE": 1.97}, "main_hops": [{"hop": 1, "between_forms": ["D", "C"], "atoms_that_move_A": [["Ru", 1.51], ["Ru", 1.31], ["Ti", 1.03]], "Ti_at_the_top": {"height_A": 1.72, "neighbours_A": {"Ru": [2.24, 2.33, 2.39, 2.52, 2.52, 2.66, 2.83]}, "next_atom_beyond_those_A": 3.08, "Voronoi_volume_A3": 13.6, "Bader_charge_e": 1.31}, "top_over_its_two_ends_eV": {"r²SCAN": [0.54, 0.58]}, "top_over_the_lowest_form_eV": {"r²SCAN": 0.93}}, {"hop": 2, "between_forms": ["F", "G"], "atoms_that_move_A": [["Ru", 1.62], ["Ru", 0.82]], "Ru_at_the_top": {"height_A": 0.64, "neighbours_A": {"Ru": [2.36, 2.4, 2.4, 2.5, 2.59, 2.82, 2.87]}, "next_atom_beyond_those_A": 2.98, "Voronoi_volume_A3": 15.3, "Bader_charge_e": 0.01}, "top_over_its_two_ends_eV": {"r²SCAN": [0.32, 0.1]}, "top_over_the_lowest_form_eV": {"r²SCAN": 1.1}}, {"hop": 3, "between_forms": ["E", "B"], "atoms_that_move_A": [["Ru", 2.05], ["Ti", 1.91], ["Ru", 1.42], ["Ru", 1.21], ["Ru", 1.18]], "Ti_at_the_top": {"height_A": 1.1, "neighbours_A": {"Ru": [2.27, 2.4, 2.49, 2.5, 2.56, 2.66, 2.7, 2.74, 2.85, 2.9]}, "next_atom_beyond_those_A": 3.11, "Voronoi_volume_A3": 13.3, "Bader_charge_e": 1.36}, "top_over_its_two_ends_eV": {"r²SCAN": [0.62, 0.93]}, "top_over_the_lowest_form_eV": {"r²SCAN": 1.28}}, {"hop": 4, "between_forms": ["one that isn't listed", "H"], "atoms_that_move_A": [["Ru", 2.46], ["Ru", 2.39]], "Ru_at_the_top": {"height_A": 0.64, "neighbours_A": {"Ru": [2.38, 2.39, 2.44, 2.5, 2.59, 2.82, 2.88, 3.01], "Ti": [2.99]}, "next_atom_beyond_those_A": 3.38, "Voronoi_volume_A3": 15.6, "Bader_charge_e": -0.0}, "top_over_the_lowest_form_eV": {"r²SCAN": 1.32}}, {"hop": 5, "between_forms": ["B", "H"], "atoms_that_move_A": [["Ru", 2.34], ["Ru", 2.17], ["Ru", 1.45], ["Ru", 1.16], ["Ru", 1.15]], "Ru_at_the_top": {"height_A": 1.13, "neighbours_A": {"Ru": [2.29, 2.45, 2.48, 2.5, 2.55, 2.59, 2.65, 2.7, 2.77, 2.77, 3.05]}, "next_atom_beyond_those_A": 3.45, "Voronoi_volume_A3": 12.7, "Bader_charge_e": -0.02}, "top_over_its_two_ends_eV": {"r²SCAN": [1.06, 0.41]}, "top_over_the_lowest_form_eV": {"r²SCAN": 1.41}}], "lowest_route_along_[0001]": {"hops_in_a_repeat": 6, "repeat_A": {"[0001]": 4.26, "[5-720]": 0.0}, "highest_hop": 2, "migration_barrier_eV": {"r²SCAN": 1.1, "PBEsol": 1.16, "RPBE": 1.03}}, "lowest_route_along_[5-720]": {"hops_in_a_repeat": 18, "repeat_A": {"[0001]": 0.0, "[5-720]": 9.75}, "highest_hop": 5, "migration_barrier_eV": {"r²SCAN": 1.41, "PBEsol": 1.38, "RPBE": 1.31}}}], "result": {"in the perfect crystal": {"carried_in_r²SCAN_by": "Ti in place of Ru, with one Ru vacancy", "activation_energy_eV": {"r²SCAN": 5.06, "PBEsol": 5.33, "RPBE": 4.73}}, "along [0001]": {"carried_in_r²SCAN_by": "Ti in place of Ru, with one Ru vacancy", "activation_energy_eV": {"r²SCAN": 3.13, "PBEsol": 3.39, "RPBE": 2.98}}, "along [5-720]": {"carried_in_r²SCAN_by": "Ti in place of Ru, with one Ru vacancy", "activation_energy_eV": {"r²SCAN": 3.28, "PBEsol": 3.48, "RPBE": 3.12}}, "segregation_energy_eV_negative_if_bound": {"r²SCAN": -0.81, "PBEsol": -0.87, "RPBE": -0.79}, "easiest_top_over_the_lowest_state_in_the_perfect_crystal_eV": {"r²SCAN": 2.32, "PBEsol": 2.52, "RPBE": 2.19}, "easiest_direction_less_the_perfect_crystal_eV": {"r²SCAN": -1.93, "PBEsol": -1.93, "RPBE": -1.74}, "agreement": "The methods agree on the sign. In r²SCAN, PBEsol and RPBE the activation energy is lower along the boundary. They span 0.19 eV, or 10% of the largest.", "with_the_segregation_energy_counted": {"about": "That difference plus the segregation energy is the change in the activation energy of the flux of Ti, while it's dilute and in equilibrium with the perfect crystal. A strongly bound one soon fills its sites, and then gains less.", "easiest_direction_less_the_perfect_crystal_eV": {"r²SCAN": -2.74, "PBEsol": -2.81, "RPBE": -2.53}, "agreement": "The methods agree on the sign. In r²SCAN, PBEsol and RPBE that flux has a lower activation energy along the boundary. They span 0.28 eV, or 10% of the largest."}, "log10_rates": {"about": "The common logarithm of (kT/h) exp(−E/kT), per second, with that activation energy as E. The prefactor is assumed, and entropies and correlation are left out, so it may be off by a few powers of ten.", "at_100_C": {"easiest direction": {"r²SCAN": -29.4, "PBEsol": -32.9, "RPBE": -27.4, "spread": 5.5}, "perfect crystal": {"r²SCAN": -55.4, "PBEsol": -59.1, "RPBE": -51.0, "spread": 8.1}}, "at_400_C": {"easiest direction": {"r²SCAN": -10.3, "PBEsol": -12.2, "RPBE": -9.2, "spread": 3.0}, "perfect crystal": {"r²SCAN": -24.7, "PBEsol": -26.8, "RPBE": -22.3, "spread": 4.5}}}}, "structures": {"of": "Ti in place of Ru, with one Ru vacancy, at the boundary, relaxed in r²SCAN", "cell_A": [[8.5247, 0.0, 0.0], [4.2623, 9.7498, 0.0], [0.0, 0.0, 23.9904]], "boundary_at_z_A": 12.0, "symbols": "Ru Ru Ru Ru Ru Ru Ru Ru Ru Ru Ru Ru Ru Ru Ru Ru Ru Ru Ru Ru Ru Ru Ru Ru Ru Ru Ru Ru Ru Ru Ru Ru Ru Ru Ru Ru Ru Ru Ru Ru Ru Ru Ru Ru Ru Ru Ru Ru Ru Ru Ru Ru Ru Ru Ru Ru Ru Ru Ru Ru Ru Ru Ru Ru Ru Ru Ru Ru Ru Ru Ru Ru Ru Ru Ru Ru Ru Ru Ru Ru Ru Ru Ru Ru Ru Ru Ru Ru Ru Ru Ru Ru Ru Ru Ru Ru Ru Ru Ru Ru Ru Ru Ru Ru Ru Ru Ru Ru Ru Ru Ru Ru Ru Ru Ru Ru Ru Ru Ru Ru Ru Ru Ru Ru Ru Ru Ru Ru Ru Ru Ru Ru Ru Ru Ru Ru Ru Ru Ru Ru Ru Ru Ti", "lowest_form_A": [[3.2, 2.25, 0.56], [1.07, 8.08, 0.67], [3.2, 9.56, 0.87], [1.07, 5.43, 0.98], [3.2, 6.9, 1.82], [1.07, 2.8, 1.96], [1.07, 7.67, 22.03], [3.2, 2.03, 22.17], [1.07, 0.56, 23.01], [3.2, 4.69, 23.12], [1.07, 3.2, 23.32], [3.2, 7.13, 23.43], [7.46, 2.25, 0.56], [5.33, 8.08, 0.67], [7.46, 9.56, 0.87], [5.33, 5.43, 0.98], [7.46, 6.9, 1.82], [5.33, 2.8, 1.96], [5.33, 7.67, 22.03], [7.46, 2.03, 22.17], [5.33, 0.56, 23.01], [7.46, 4.69, 23.12], [5.33, 3.2, 23.32], [7.46, 7.13, 23.43], [3.2, 4.31, 2.23], [1.07, 0.18, 2.49], [3.2, 1.63, 3.04], [1.07, 7.27, 3.25], [3.2, 8.78, 3.59], [1.07, 4.67, 3.76], [3.2, 6.13, 4.33], [1.07, 2.03, 4.55], [3.19, 3.54, 4.89], [1.07, 9.17, 5.09], [3.2, 0.9, 5.64], [1.07, 6.52, 5.84], [3.2, 8.04, 6.2], [1.07, 3.91, 6.44], [3.2, 5.39, 6.94], [1.07, 1.29, 7.17], [3.2, 2.78, 7.49], [1.07, 8.44, 7.69], [3.2, 0.16, 8.27], [1.07, 5.75, 8.45], [3.2, 7.3, 8.77], [1.06, 3.16, 9.05], [3.17, 4.62, 9.57], [1.08, 0.49, 9.84], [3.18, 2.04, 10.1], [1.05, 7.66, 10.17], [1.05, 4.86, 11.3], [3.15, 6.49, 11.34], [1.06, 7.53, 12.55], [3.19, 1.71, 12.59], [1.09, 0.21, 12.85], [3.21, 4.35, 12.99], [1.07, 2.91, 13.59], [3.2, 7.0, 13.93], [1.07, 5.46, 14.18], [3.2, 9.6, 14.46], [1.07, 8.14, 15.03], [3.19, 2.48, 15.17], [1.06, 1.0, 15.51], [3.2, 5.09, 15.72], [1.07, 3.6, 16.21], [3.2, 7.72, 16.51], [1.07, 6.21, 16.85], [3.19, 0.59, 17.05], [1.07, 8.85, 17.6], [3.19, 3.21, 17.78], [1.07, 1.71, 18.14], [3.2, 5.82, 18.36], [1.07, 4.33, 18.88], [3.2, 8.45, 19.12], [1.07, 6.94, 19.45], [3.2, 1.3, 19.65], [1.07, 9.57, 20.24], [3.2, 3.93, 20.4], [1.07, 2.42, 20.74], [3.2, 6.52, 20.94], [1.07, 5.07, 21.5], [3.2, 9.19, 21.77], [7.46, 4.31, 2.23], [5.33, 0.18, 2.49], [7.46, 1.63, 3.05], [5.33, 7.27, 3.25], [7.46, 8.78, 3.59], [5.33, 4.67, 3.76], [7.46, 6.14, 4.34], [5.33, 2.03, 4.54], [7.46, 3.53, 4.88], [5.33, 9.17, 5.09], [7.46, 0.9, 5.64], [5.33, 6.53, 5.84], [7.46, 8.04, 6.2], [5.33, 3.92, 6.39], [7.46, 5.39, 6.94], [5.33, 1.29, 7.15], [7.46, 2.78, 7.49], [5.33, 8.46, 7.72], [7.46, 0.15, 8.24], [5.32, 5.76, 8.44], [7.47, 7.28, 8.77], [5.33, 3.2, 8.97], [7.49, 4.62, 9.57], [5.32, 0.51, 9.8], [7.48, 2.01, 10.1], [5.36, 7.65, 10.17], [7.46, 9.14, 11.03], [5.33, 5.05, 11.19], [7.5, 6.5, 11.35], [5.34, 2.59, 11.41], [5.34, 7.48, 12.54], [7.46, 1.72, 12.62], [5.31, 0.24, 12.86], [7.45, 4.38, 12.99], [5.33, 2.89, 13.79], [7.46, 6.98, 13.95], [5.32, 5.48, 14.22], [7.46, 9.59, 14.48], [5.33, 8.15, 15.01], [7.47, 2.49, 15.18], [5.33, 1.0, 15.55], [7.46, 5.09, 15.72], [5.33, 3.61, 16.29], [7.46, 7.72, 16.51], [5.33, 6.21, 16.85], [7.46, 0.59, 17.06], [5.33, 8.85, 17.6], [7.47, 3.21, 17.78], [5.33, 1.71, 18.16], [7.46, 5.82, 18.36], [5.33, 4.33, 18.9], [7.46, 8.45, 19.12], [5.33, 6.95, 19.45], [7.46, 1.3, 19.65], [5.33, 9.57, 20.24], [7.46, 3.93, 20.4], [5.33, 2.43, 20.74], [7.46, 6.52, 20.94], [5.33, 5.07, 21.5], [7.46, 9.19, 21.77], [3.22, 9.14, 11.25]], "top_of_the_easiest_route_A": [[3.2, 2.25, 0.56], [1.07, 8.08, 0.67], [3.2, 9.56, 0.87], [1.07, 5.43, 0.98], [3.2, 6.9, 1.82], [1.07, 2.8, 1.96], [1.07, 7.67, 22.03], [3.2, 2.03, 22.17], [1.07, 0.56, 23.01], [3.2, 4.69, 23.12], [1.07, 3.2, 23.32], [3.2, 7.13, 23.43], [7.46, 2.25, 0.56], [5.33, 8.08, 0.67], [7.46, 9.56, 0.87], [5.33, 5.43, 0.98], [7.46, 6.9, 1.82], [5.33, 2.8, 1.96], [5.33, 7.67, 22.03], [7.46, 2.03, 22.17], [5.33, 0.56, 23.01], [7.46, 4.69, 23.12], [5.33, 3.2, 23.32], [7.46, 7.13, 23.43], [3.2, 4.32, 2.22], [1.06, 0.21, 2.49], [3.19, 1.66, 3.06], [1.06, 7.32, 3.25], [3.19, 8.82, 3.59], [1.06, 4.71, 3.74], [3.19, 6.19, 4.34], [1.06, 2.1, 4.54], [3.19, 3.6, 4.88], [1.06, 9.24, 5.09], [3.19, 0.98, 5.63], [1.06, 6.62, 5.84], [3.19, 8.12, 6.2], [1.06, 4.02, 6.4], [3.19, 5.5, 6.94], [1.05, 1.39, 7.14], [3.18, 2.9, 7.49], [1.06, 8.52, 7.69], [3.18, 0.25, 8.25], [1.03, 5.93, 8.46], [3.18, 7.39, 8.78], [1.06, 3.32, 8.98], [3.18, 4.8, 9.58], [1.05, 0.66, 9.73], [3.19, 2.14, 10.05], [1.12, 7.85, 10.24], [3.17, 9.36, 10.93], [3.22, 6.74, 11.45], [1.08, 2.58, 11.44], [0.53, 7.34, 12.5], [3.19, 1.57, 12.67], [1.14, -0.08, 12.67], [3.23, 4.14, 12.48], [1.07, 2.82, 13.8], [1.12, 5.27, 14.2], [3.23, 9.43, 14.38], [1.15, 8.03, 14.96], [3.2, 2.36, 15.21], [1.07, 0.83, 15.49], [3.21, 4.98, 15.76], [1.1, 3.5, 16.33], [3.22, 7.63, 16.48], [1.09, 6.13, 16.84], [3.21, 0.48, 17.03], [1.08, 8.76, 17.58], [3.21, 3.13, 17.81], [1.08, 1.61, 18.15], [3.21, 5.75, 18.34], [1.08, 4.27, 18.9], [3.21, 8.39, 19.1], [1.07, 6.88, 19.44], [3.2, 1.23, 19.66], [1.07, 9.52, 20.23], [3.2, 3.9, 20.4], [1.07, 2.37, 20.74], [3.2, 6.49, 20.95], [1.07, 5.05, 21.5], [3.2, 9.18, 21.76], [7.46, 4.32, 2.22], [5.32, 0.21, 2.49], [7.46, 1.67, 3.06], [5.32, 7.32, 3.25], [7.45, 8.82, 3.59], [5.32, 4.71, 3.75], [7.45, 6.2, 4.34], [5.32, 2.11, 4.54], [7.45, 3.6, 4.88], [5.32, 9.24, 5.1], [7.45, 0.99, 5.63], [5.32, 6.62, 5.84], [7.44, 8.11, 6.23], [5.32, 4.02, 6.4], [7.44, 5.51, 6.94], [5.32, 1.39, 7.14], [7.45, 2.92, 7.52], [5.32, 8.52, 7.72], [7.44, 0.26, 8.24], [5.33, 5.92, 8.48], [7.44, 7.41, 8.85], [5.29, 3.31, 9.0], [7.43, 4.78, 9.57], [5.32, 0.66, 9.73], [7.46, 2.19, 10.06], [5.2, 7.93, 10.29], [7.47, 9.3, 10.93], [5.28, 5.18, 11.08], [6.4, 7.05, 12.2], [5.33, 2.57, 11.45], [3.19, 6.82, 13.81], [7.49, 1.6, 12.66], [5.37, 0.08, 12.74], [7.42, 4.17, 12.37], [5.33, 2.79, 13.81], [7.52, 6.69, 14.23], [5.33, 5.27, 14.16], [7.47, 9.39, 14.41], [5.32, 7.99, 14.88], [7.47, 2.37, 15.24], [5.34, 0.83, 15.51], [7.47, 4.88, 15.86], [5.32, 3.51, 16.31], [7.47, 7.67, 16.53], [5.34, 6.12, 16.82], [7.48, 0.49, 17.03], [5.34, 8.76, 17.55], [7.47, 3.11, 17.84], [5.33, 1.61, 18.15], [7.47, 5.74, 18.36], [5.34, 4.27, 18.9], [7.47, 8.39, 19.12], [5.34, 6.88, 19.43], [7.47, 1.22, 19.66], [5.33, 9.52, 20.22], [7.47, 3.9, 20.41], [5.33, 2.38, 20.74], [7.46, 6.49, 20.95], [5.33, 5.05, 21.5], [7.46, 9.18, 21.76], [1.03, 5.18, 11.21]]}, "notes_on_the_results": {"doubts": ["For Ti as an interstitial, or on a site beside an interstitial Ru atom, at the boundary: its highest hop along [5-720] moves 5 atoms at once, by 8.3 Å in all, in a cell only 8.5 Å wide, so its barrier may depend on that width."]}, "run_times": ["search for forms and paths on the learned potential PET-MAD, 31 runs (95 to 145 atoms): 1 to 3,744 s each on 8 vCPUs (AMD EPYC, AMD EPYC 9755, Intel Xeon).", "search for forms and paths on the learned potential PET-MAD, 3 runs (143 to 145 atoms): 53 to 2,317 s each on 16 vCPUs (AMD EPYC, AMD EPYC 9755, Intel Xeon).", "force constants on the learned potential PET-MAD, from which DFT's optimiser starts, 29 runs (143 to 145 atoms): 38 to 302 s each on 8 vCPUs (AMD EPYC, AMD EPYC 9755, Intel Xeon).", "r²SCAN relaxations of forms, paths and saddles in the DFT code, 34 runs (143 to 145 atoms): 13 to 230 s each on one H100.", "r²SCAN single point, with a search for lower electronic states, in the DFT code, 27 runs (143 to 145 atoms): 52 to 76 s each on one H100.", "PBEsol stresses of the perfect crystal, for its lattice, in the DFT code (2 atoms): 13 s on 16 vCPUs (AMD EPYC).", "PBEsol single point, with a search for lower electronic states, in the DFT code, 8 runs (143 to 145 atoms): 24 to 30 s each on one H100.", "RPBE stresses of the perfect crystal, for its lattice, in the DFT code (2 atoms): 13 s on 16 vCPUs (AMD EPYC).", "RPBE single point, with a search for lower electronic states, in the DFT code, 8 runs (143 to 145 atoms): 25 to 40 s each on one H100.", "r²SCAN single point, with a search for lower electronic states, in the DFT code (144 atoms): 60 s on one H200.", "PBEsol single point, with a search for lower electronic states, in the DFT code (144 atoms): 22 s on one H200.", "RPBE single point, with a search for lower electronic states, in the DFT code (144 atoms): 25 s on one H200.", "r²SCAN relaxations of forms, paths and saddles in the DFT code, 9 runs (95 to 96 atoms): 154 to 900 s each on 8 vCPUs (AMD EPYC).", "r²SCAN single point, with a search for lower electronic states, in the DFT code, 8 runs (95 to 96 atoms): 522 to 679 s each on 8 vCPUs (AMD EPYC).", "PBEsol single point, with a search for lower electronic states, in the DFT code, 4 runs (95 to 96 atoms): 238 to 292 s each on 8 vCPUs (AMD EPYC).", "RPBE single point, with a search for lower electronic states, in the DFT code, 4 runs (95 to 96 atoms): 251 to 328 s each on 8 vCPUs (AMD EPYC)."]}